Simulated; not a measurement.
{"material": "I4/mcm Ta₅Si₃(110) on R-3m Ba₂NF(0001)", "family": "metals on semiconductors and insulators", "design": {"substrate": "Ba2NF", "film": "Ta5Si3", "fit": 1}, "method": "One abrupt interface between two stoichiometric slabs in vacuum, at 0 K, with the film strained to the substrate. Indices are on the axes of each space group's standard setting. Each crystal was relaxed beforehand in r²SCAN+rVV10 in VASP. The learned potential PET-MAD ranked its faces and endings, and with D3 chose the arrangement, and but for magnetic metals and some other magnets set the film's thinning and inner displacements and each slab's far face, which DFT holds as they are. r²SCAN+rVV10 in our DFT code (PAW, 480 eV, dipole correction) relaxed up to 6 Å on each side of the interface, and the same atoms of each slab alone, for up to three pairs of endings. The values are those of the pair with the highest work of separation less the cost of its two cuts, which is the potential's less what the bare slabs gain in DFT. Band edges are those of the unstrained bulk crystals in HSE06, plus any spin–orbit shift from r²SCAN in VASP, lined up by the atoms' potentials in each slab's middle, and followed to the interface along any field there.", "check_against_measurements": {"summary": "The barriers were compared with published measurements on 249 pairs, whatever face was measured and with a pair's two barriers related by its measured gap, and were 0.45 eV off for electrons and 0.53 for holes (root mean square), with the largest misses on wide gaps. Their differences between two substrates under one metal beat predicting none, though for electrons only narrowly without the gaps of over 5 eV, but those between two metals on one substrate didn't: they were 0.44 eV off against 0.38, though 70% of those measured at 0.2 eV or more had the right sign. The works were compared with those of 62 pairs, mostly from liquid drops on ceramics or glass and then raised by 28% (the median by which the solid metals' calculated surface energies exceed their liquids' measured surface tensions), and were 0.76 J/m² too high on average, most of all on nitrides, SiC and diamond, and their differences were worse than predicting none (1.04 against 0.54 J/m²). The dipole is unchecked. Where two metals' barriers were calculated to differ by 0.65 eV or more, the measured difference was typically a third of that, so a ranking of metals is the calculation's, and may not hold in real contacts. The 25 electron barriers that were calculated at 0.6 eV or less, with 1.5 eV or more for holes, were 0.5 eV too low on average. About a fifth of the library was added after this comparison: most of its magnets, ordered alloys and semimetals, every crystal of over 24 atoms, and those with Pr, Nd or a noble gas. Eleven electron barriers with those metals, seven of them Cr's, were then 0.77 eV off, or 0.43 without Cr on BN, which was 2.2 eV too low. Three more were stopped unfinished.", "properties": {"electron barrier": {"bar": "missed, with an error in a change of substrate of 0.63 eV, against a bar of 0.40 and 1.31 for predicting no change", "least_change_taken_as_resolved": "0.65 eV"}, "hole barrier": {"bar": "missed, with an error in a change of substrate of 0.80 eV, against a bar of 0.40 and 1.71 for predicting no change", "least_change_taken_as_resolved": "0.8 eV"}}, "failed": {"a barrier's change between two metals on one substrate": "an error of 0.44 eV, against a bar of 0.40 and 0.38 for predicting no change", "work of separation": "an error in a change of 1.04 J/m², against a bar of 0.45 and 0.54 for predicting no change"}}, "known_limit": "Against measurements of liquid metals on crystals with a gap, this method's works of separation did worse than predicting no change. They are those of ideal, clean faces, and can be many times the measured ones, above all on diamond, SiC and nitrides. Our DFT code often warns that a k-mesh, which is shifted off Γ, lacks the crystal's symmetry. For 107 bulk crystals with that warning, the HSE06 gaps were within 0.1 eV of VASP's. Its effect on the slabs is untested.", "warnings": ["Nothing tests how far the two crystals would react in time, or whether this interface could be grown. Other faces, endings or oxygen contents can give very different values."], "caution": "Some of these results are doubtful; see the notes after them.", "substrate": {"formula": "Ba2NF", "space_group": "R-3m", "lattice_lengths_A": [3.977, 3.977, 19.709], "face": "(0001)", "cells_in_the_ending": 2, "outer_planes_before_relaxing": "F, Ba₂ at 1.8 Å", "on_the_relaxed_bare_face": "each element's outermost atom lies at a depth of 0.0 Å for F, 1.2 Å for Ba and 2.7 Å for N", "hse06_gap_eV": 1.84, "r2scan_rvv10_gap_without_spin_orbit_coupling_eV": 1.1, "spin_orbit_coupling_included": true, "bare_ionisation_energy_eV": 3.39, "bare_electron_affinity_eV": 1.55}, "film": {"formula": "Ta5Si3", "space_group": "I4/mcm", "lattice_lengths_A": [9.935, 9.935, 5.081], "face": "(110)", "cells_in_the_ending": 1, "outer_planes_before_relaxing": "Ta₂Si, Ta₂ at 1.1 Å, Ta₂Si₂ at 2.5 Å", "on_the_relaxed_bare_face": "each element's outermost atom lies at a depth of 0.0 Å for Si and 0.1 Å for Ta", "note": "The lattice lengths are the unstrained crystal's, and the bare levels the strained film's.", "bare_work_function_eV": 4.11}, "fit": "3 cells of Ta₅Si₃(110) on 8 of Ba₂NF(0001), with [1-1-3] along [1-540], in 109.6 Å² and 224 atoms; the film is strained by +4.4% and −1.9% in the plane and −0.4% along its normal", "values": {"electron_barrier_eV": 0.96, "hole_barrier_eV": 0.88, "work_of_separation_J_per_m2": 1.41, "shortest_distance_across_A": 2.03, "interface_dipole_eV": 1.6}, "standard_errors": {}, "definitions": {"electron_barrier_eV": "The substrate's conduction edge less the Fermi level.", "hole_barrier_eV": "The Fermi level less the substrate's valence edge.", "work_of_separation_J_per_m2": "The energy to part the interface into two relaxed slabs, with the film still strained.", "shortest_distance_across_A": "The shortest distance between an atom of the substrate and one of the film.", "interface_dipole_eV": "How far joining raises the film's levels against the substrate's, from where a common vacuum level puts them."}, "search": ["the learned potential PET-MAD, with D3's dispersion, relaxed 30 placings of 3 pairs of endings, and has a work of separation of 1.53 J/m² for this one", "Ba₂NF(0001) is made neutral by a partly filled outer plane, and ends, before relaxing and in 2 cells of its face, in F, Ba₂ at 1.8 Å", "Ta₅Si₃ ends, before relaxing and in one cell of its face, in Ta₂Si, Ta₂ at 1.1 Å, Ta₂Si₂ at 2.5 Å"], "other_endings": ["in the same DFT with Ta₅Si₃ ending in Ta₂, Ta₂Si at 1.0 Å, Si₂ at 2.1 Å, which ranks 0.09 J/m² behind: electron barrier 1.08 eV, hole barrier 0.76 eV, dipole +1.70 eV and work of separation 1.40 J/m², with a bare work function of 4.33 eV for Ta₅Si₃ and Ta–F nearest across (its joined cell's furthest atom, of F, moved 2.46 Å; less sure, for a rearranged joined cell)", "in the same DFT with Ta₅Si₃ ending in Si₂, Ta₂Si at 1.1 Å, Ta₂ at 2.1 Å, which ranks 0.13 J/m² behind: electron barrier 1.15 eV, hole barrier 0.69 eV, dipole +2.30 eV and work of separation 1.28 J/m², with a bare work function of 5.01 eV for Ta₅Si₃ and Ta–F nearest across (its joined cell's furthest atom, of F, moved 1.51 Å; less sure, for a rearranged joined cell)"], "bonding": "shortest distance across 2.03 Å (Ta–F, the film's atom first); contacts within 1.17 times their covalent radii and 0.7 Å of both atoms' shortest: Ta–F 3.7 per nm² at 2.03–2.05 Å, Si–Ba 2.7 per nm² at 3.47–3.70 Å, Ta–Ba 7.3 per nm² at 3.93–4.49 Å", "structure": {"cell_A": [[-9.942, 3.444, 0.0], [-1.988, -10.332, 0.0], [0.0, 0.0, 53.76]], "symbols": "F Ba Ba N N Ba Ba F F Ba Ba N N Ba Ba F F Ba Ba N N Ba Ba F F Ba Ba N N Ba Ba F F Ba Ba N N Ba Ba F F Ba Ba N N Ba Ba F F Ba Ba N N Ba Ba F F Ba Ba N N Ba Ba F F Ba Ba N N Ba Ba F F Ba Ba N N Ba Ba F F Ba Ba N N Ba Ba F F Ba Ba N N Ba Ba F F Ba Ba N N Ba Ba F F Ba Ba N N Ba Ba F F Ba Ba N N Ba Ba F F Ba Ba N N Ba Ba F Si Si Ta Ta Si Ta Ta Ta Ta Si Si Ta Ta Si Ta Ta Si Si Ta Ta Si Ta Ta Ta Ta Si Si Ta Ta Si Ta Ta Si Si Ta Ta Si Ta Ta Ta Ta Si Si Ta Ta Si Ta Ta Si Si Ta Ta Si Ta Ta Ta Ta Si Si Ta Ta Si Ta Ta Si Si Ta Ta Si Ta Ta Ta Ta Si Si Ta Ta Si Ta Ta Si Si Ta Ta Si Ta Ta Ta Ta Si Si Ta Ta Si Ta Ta", "substrate_atoms": 128, "positions_from_the_learned_potential_A": [[-7.97, -4.6, 6.63], [-9.9, -5.72, 7.98], [-6.03, -5.78, 7.89], [-7.97, -6.89, 9.37], [-5.97, -3.44, 9.6], [-7.98, 2.29, 10.99], [-7.93, -4.57, 10.95], [-5.97, -5.74, 12.85], [-9.94, -5.74, 12.85], [-7.95, -6.89, 14.63], [-5.97, -3.44, 14.63], [-7.95, -4.59, 16.13], [-7.95, 2.3, 16.13], [-9.94, -5.74, 17.64], [-5.97, -5.74, 17.64], [-5.97, -3.44, 19.42], [-7.95, -6.89, 19.42], [-7.95, -4.59, 21.2], [-7.95, 2.3, 21.2], [-5.97, -5.74, 22.7], [-9.94, -5.74, 22.7], [-7.95, -6.89, 24.2], [-11.93, -6.89, 24.2], [-7.95, 2.3, 25.99], [-7.95, -4.59, 25.99], [-6.06, -5.79, 27.95], [-9.95, -5.75, 27.95], [-4.05, -6.91, 29.38], [-7.97, -6.89, 29.65], [-5.96, -8.0, 31.06], [-8.07, 2.23, 30.95], [-5.66, -5.56, 32.35], [-5.98, -8.04, 6.63], [-5.93, 1.16, 7.98], [-4.04, -9.22, 7.89], [-3.99, -0.0, 9.37], [-3.99, -6.88, 9.6], [-5.99, -1.16, 10.99], [-5.94, -8.02, 10.95], [-3.98, -9.18, 12.85], [-5.97, 1.15, 12.85], [-3.98, -0.0, 14.63], [-3.98, -6.89, 14.63], [-5.97, -8.04, 16.13], [-5.97, -1.15, 16.13], [-5.97, 1.15, 17.64], [-3.98, -9.18, 17.64], [-3.98, -6.89, 19.42], [-3.98, -0.0, 19.42], [-5.97, -8.04, 21.2], [-5.97, -1.15, 21.2], [-3.98, -9.18, 22.7], [-5.97, 1.15, 22.7], [-3.98, 0.0, 24.2], [-7.95, 0.0, 24.2], [-5.97, -1.15, 25.99], [-5.97, -8.04, 25.99], [-4.01, -9.2, 27.89], [-5.98, 1.14, 27.96], [-1.99, -10.31, 29.23], [-3.98, -0.04, 29.42], [-2.06, -1.2, 30.82], [-5.94, -1.22, 30.82], [-2.36, -10.16, 32.28], [-9.96, -1.15, 6.63], [-1.95, -5.72, 7.98], [-8.02, -2.33, 7.89], [-9.96, -3.45, 9.37], [-7.96, 0.01, 9.6], [-2.01, -8.05, 10.99], [-9.91, -1.13, 10.95], [-7.95, -2.3, 12.85], [-1.99, -5.74, 12.85], [-9.94, -3.44, 14.63], [-7.95, -0.0, 14.63], [-9.94, -1.15, 16.13], [-1.99, -8.04, 16.13], [-1.99, -5.74, 17.64], [-7.95, -2.3, 17.64], [-7.95, -0.0, 19.42], [-9.94, -3.44, 19.42], [-9.94, -1.15, 21.2], [-1.99, -8.04, 21.2], [-7.95, -2.3, 22.7], [-1.99, -5.74, 22.7], [-9.94, -3.44, 24.2], [-3.98, -6.89, 24.2], [-1.99, -8.04, 25.99], [-9.94, -1.15, 25.99], [-7.98, -2.32, 27.89], [-1.99, -5.74, 27.78], [-6.01, -3.49, 29.38], [-9.98, -3.43, 29.42], [-7.92, -4.61, 31.05], [-2.04, -7.98, 30.82], [-7.99, -0.41, 32.28], [-2.01, -1.15, 6.63], [-3.94, -2.28, 7.98], [-10.0, 1.11, 7.89], [-2.0, -3.45, 9.37], [-2.0, -10.33, 9.6], [-4.0, -4.6, 10.99], [-1.96, -1.13, 10.95], [-9.94, 1.15, 12.85], [-3.98, -2.3, 12.85], [-1.99, -3.44, 14.63], [-0.0, -0.0, 14.63], [-1.99, -1.15, 16.13], [-3.98, -4.59, 16.13], [-3.98, -2.3, 17.64], [-9.94, 1.15, 17.64], [-9.94, 3.44, 19.42], [-1.99, -3.44, 19.42], [-1.99, -1.15, 21.2], [-3.98, -4.59, 21.2], [-9.94, 1.15, 22.7], [-3.98, -2.3, 22.7], [-1.99, -3.44, 24.2], [-5.97, -3.44, 24.2], [-3.98, -4.59, 25.99], [-1.99, -1.15, 25.99], [-9.91, 1.16, 27.79], [-3.97, -2.29, 27.78], [-7.94, -0.01, 29.22], [-1.98, -3.44, 29.09], [-10.02, -1.19, 30.82], [-3.95, -4.58, 30.7], [-2.09, -3.51, 32.3], [-1.43, -1.58, 47.13], [-10.04, -0.43, 47.13], [-3.67, -7.47, 46.09], [-1.17, -6.03, 46.09], [-3.75, -4.44, 46.07], [-1.63, -3.23, 45.07], [-5.86, -5.68, 45.07], [-1.76, -7.9, 43.66], [-3.09, -5.59, 43.67], [-4.39, -7.88, 43.66], [-10.39, -2.17, 43.66], [-5.87, -5.68, 42.22], [-1.62, -3.22, 42.21], [-3.74, -4.45, 41.35], [-1.2, -6.04, 41.19], [-3.64, -7.45, 41.19], [-10.04, -0.43, 40.17], [-1.43, -1.58, 40.16], [-4.97, -5.16, 39.15], [-2.52, -3.75, 39.15], [-2.42, -6.73, 38.97], [-10.24, -2.07, 38.09], [-4.53, -7.97, 38.11], [-3.09, -5.62, 36.63], [-1.76, -7.88, 36.64], [-5.72, -5.57, 36.7], [-1.8, -3.32, 36.68], [-4.58, -8.03, 35.22], [-10.21, -2.04, 35.21], [-2.41, -6.77, 34.22], [-2.53, -3.76, 34.27], [-5.04, -5.2, 34.28], [-6.07, -7.32, 47.13], [-2.75, 0.71, 47.13], [-6.32, -2.88, 46.09], [-3.82, -1.43, 46.09], [-6.4, 0.15, 46.07], [-4.28, 1.36, 45.07], [-8.51, -1.08, 45.07], [-4.41, -3.31, 43.66], [-5.74, -1.0, 43.67], [-7.04, -3.29, 43.66], [-3.1, -1.02, 43.66], [-8.52, -1.09, 42.22], [-4.27, 1.37, 42.21], [-6.4, 0.14, 41.35], [-3.85, -1.45, 41.19], [-6.3, -2.86, 41.19], [-2.75, 0.72, 40.17], [-6.06, -7.32, 40.16], [-7.62, -0.57, 39.15], [-5.17, 0.84, 39.16], [-5.06, -2.15, 38.97], [-2.94, -0.94, 38.09], [-7.18, -3.37, 38.11], [-5.73, -1.0, 36.64], [-4.43, -3.29, 36.62], [-8.36, -1.0, 36.69], [-4.43, 1.31, 36.73], [-7.25, -3.4, 35.22], [-2.89, -0.94, 35.21], [-5.1, -2.11, 34.22], [-5.2, 0.82, 34.4], [-7.66, -0.53, 34.27], [-8.72, -2.73, 47.13], [-7.39, -5.03, 47.13], [-8.97, 1.71, 46.09], [-8.46, -7.17, 46.09], [-11.04, -5.59, 46.07], [-8.92, -4.38, 45.07], [-1.22, 0.06, 45.07], [-7.06, 1.28, 43.66], [-10.38, -6.74, 43.67], [-9.69, 1.3, 43.66], [-7.74, -6.76, 43.66], [-1.23, 0.06, 42.22], [-8.91, -4.37, 42.21], [-11.04, -5.6, 41.35], [-8.49, -7.19, 41.19], [-8.95, 1.73, 41.19], [-7.39, -5.02, 40.17], [-8.72, -2.73, 40.16], [-2.32, -9.75, 39.15], [-9.82, -4.89, 39.16], [-7.73, 2.44, 38.99], [-7.59, -6.67, 38.11], [-9.85, 1.21, 38.11], [-10.37, -6.75, 36.68], [-7.06, 1.3, 36.67], [-1.08, 0.18, 36.69], [-9.07, -4.44, 36.73], [-9.84, 1.21, 35.3], [-7.53, -6.66, 35.23], [-7.69, 2.47, 34.3], [-9.83, -4.93, 34.4], [-2.3, -9.82, 34.27]], "relaxed_positions_A": [[-7.97, -4.6, 6.63], [-9.9, -5.72, 7.98], [-6.03, -5.78, 7.89], [-7.97, -6.89, 9.37], [-5.97, -3.44, 9.6], [-7.98, 2.29, 10.99], [-7.93, -4.57, 10.95], [-5.97, -5.74, 12.85], [-9.94, -5.74, 12.85], [-7.95, -6.89, 14.63], [-5.97, -3.44, 14.63], [-7.95, -4.59, 16.13], [-7.95, 2.3, 16.13], [-9.94, -5.74, 17.64], [-5.97, -5.74, 17.64], [-5.97, -3.44, 19.42], [-7.95, -6.89, 19.42], [-7.95, -4.59, 21.2], [-7.95, 2.3, 21.2], [-5.97, -5.74, 22.7], [-9.94, -5.74, 22.7], [-7.95, -6.89, 24.2], [-11.93, -6.89, 24.2], [-7.95, 2.3, 25.99], [-7.95, -4.59, 25.99], [-6.04, -5.78, 27.86], [-9.93, -5.75, 27.88], [-4.04, -6.91, 29.31], [-7.96, -6.89, 29.55], [-5.94, -8.0, 30.96], [-8.06, 2.23, 30.89], [-5.62, -5.54, 32.27], [-5.98, -8.04, 6.63], [-5.93, 1.16, 7.98], [-4.04, -9.22, 7.89], [-3.99, -0.0, 9.37], [-3.99, -6.88, 9.6], [-5.99, -1.16, 10.99], [-5.94, -8.02, 10.95], [-3.98, -9.18, 12.85], [-5.97, 1.15, 12.85], [-3.98, 0.0, 14.63], [-3.98, -6.89, 14.63], [-5.97, -8.04, 16.13], [-5.97, -1.15, 16.13], [-5.97, 1.15, 17.64], [-3.98, -9.18, 17.64], [-3.98, -6.89, 19.42], [-3.98, 0.0, 19.42], [-5.97, -8.04, 21.2], [-5.97, -1.15, 21.2], [-3.98, -9.18, 22.7], [-5.97, 1.15, 22.7], [-3.98, 0.0, 24.2], [-7.95, 0.0, 24.2], [-5.97, -1.15, 25.99], [-5.97, -8.04, 25.99], [-3.99, -9.2, 27.81], [-5.97, 1.16, 27.88], [-1.98, -10.3, 29.18], [-3.97, -0.04, 29.35], [-2.05, -1.19, 30.78], [-5.94, -1.21, 30.77], [-2.36, -10.14, 32.23], [-9.96, -1.15, 6.63], [-1.95, -5.72, 7.98], [-8.02, -2.33, 7.89], [-9.96, -3.45, 9.37], [-7.96, 0.01, 9.6], [-2.01, -8.05, 10.99], [-9.91, -1.13, 10.95], [-7.95, -2.3, 12.85], [-1.99, -5.74, 12.85], [-9.94, -3.44, 14.63], [-7.95, 0.0, 14.63], [-9.94, -1.15, 16.13], [-1.99, -8.04, 16.13], [-1.99, -5.74, 17.64], [-7.95, -2.3, 17.64], [-7.95, 0.0, 19.42], [-9.94, -3.44, 19.42], [-9.94, -1.15, 21.2], [-1.99, -8.04, 21.2], [-7.95, -2.3, 22.7], [-1.99, -5.74, 22.7], [-9.94, -3.44, 24.2], [-3.98, -6.89, 24.2], [-1.99, -8.04, 25.99], [-9.94, -1.15, 25.99], [-7.97, -2.3, 27.81], [-1.96, -5.74, 27.69], [-6.01, -3.49, 29.31], [-9.98, -3.42, 29.35], [-7.91, -4.6, 30.97], [-2.03, -7.98, 30.77], [-7.98, -0.41, 32.23], [-2.01, -1.15, 6.63], [-3.94, -2.28, 7.98], [-10.0, 1.11, 7.89], [-2.0, -3.45, 9.37], [-2.0, -10.33, 9.6], [-4.0, -4.6, 10.99], [-1.96, -1.13, 10.95], [-9.94, 1.15, 12.85], [-3.98, -2.3, 12.85], [-1.99, -3.44, 14.63], [0.0, 0.0, 14.63], [-1.99, -1.15, 16.13], [-3.98, -4.59, 16.13], [-3.98, -2.3, 17.64], [-9.94, 1.15, 17.64], [-9.94, 3.44, 19.42], [-1.99, -3.44, 19.42], [-1.99, -1.15, 21.2], [-3.98, -4.59, 21.2], [-9.94, 1.15, 22.7], [-3.98, -2.3, 22.7], [-1.99, -3.44, 24.2], [-5.97, -3.44, 24.2], [-3.98, -4.59, 25.99], [-1.99, -1.15, 25.99], [-9.91, 1.17, 27.73], [-3.96, -2.27, 27.69], [-7.92, -0.01, 29.18], [-1.99, -3.44, 29.01], [-10.01, -1.18, 30.78], [-3.92, -4.56, 30.6], [-2.12, -3.52, 32.24], [-1.43, -1.58, 47.12], [-10.04, -0.43, 47.11], [-3.67, -7.47, 46.07], [-1.17, -6.03, 46.07], [-3.75, -4.44, 46.05], [-1.63, -3.23, 45.05], [-5.86, -5.68, 45.05], [-1.76, -7.9, 43.65], [-3.09, -5.59, 43.65], [-4.39, -7.88, 43.64], [-10.39, -2.17, 43.64], [-5.87, -5.68, 42.2], [-1.62, -3.22, 42.2], [-3.75, -4.45, 41.33], [-1.2, -6.04, 41.17], [-3.65, -7.45, 41.17], [-10.04, -0.43, 40.15], [-1.43, -1.58, 40.14], [-4.98, -5.17, 39.12], [-2.51, -3.74, 39.13], [-2.43, -6.73, 38.96], [-10.26, -2.07, 38.07], [-4.52, -7.97, 38.09], [-3.1, -5.62, 36.63], [-1.77, -7.89, 36.67], [-5.72, -5.58, 36.67], [-1.81, -3.33, 36.66], [-4.59, -8.01, 35.2], [-10.24, -2.01, 35.19], [-2.38, -6.83, 34.27], [-2.49, -3.74, 34.22], [-5.07, -5.24, 34.22], [-6.07, -7.32, 47.12], [-2.75, 0.71, 47.11], [-6.32, -2.88, 46.07], [-3.82, -1.43, 46.07], [-6.4, 0.15, 46.05], [-4.28, 1.36, 45.05], [-8.51, -1.08, 45.05], [-4.41, -3.31, 43.65], [-5.74, -1.0, 43.65], [-7.04, -3.29, 43.64], [-3.1, -1.02, 43.64], [-8.52, -1.09, 42.2], [-4.27, 1.37, 42.2], [-6.4, 0.14, 41.33], [-3.85, -1.45, 41.17], [-6.3, -2.86, 41.17], [-2.75, 0.72, 40.15], [-6.07, -7.32, 40.14], [-7.64, -0.57, 39.13], [-5.16, 0.85, 39.13], [-5.06, -2.17, 38.96], [-2.95, -0.94, 38.07], [-7.18, -3.36, 38.09], [-5.74, -1.01, 36.67], [-4.43, -3.3, 36.62], [-8.36, -1.01, 36.66], [-4.42, 1.28, 36.7], [-7.24, -3.42, 35.21], [-2.87, -0.98, 35.19], [-5.14, -2.05, 34.27], [-5.21, 0.82, 34.37], [-7.65, -0.52, 34.23], [-8.72, -2.73, 47.12], [-7.39, -5.03, 47.11], [-8.97, 1.71, 46.07], [-8.46, -7.17, 46.07], [-11.04, -5.59, 46.05], [-8.92, -4.38, 45.05], [-1.22, 0.06, 45.05], [-7.06, 1.28, 43.65], [-10.38, -6.74, 43.65], [-9.69, 1.3, 43.64], [-7.74, -6.76, 43.64], [-1.23, 0.06, 42.2], [-8.91, -4.37, 42.2], [-11.04, -5.6, 41.33], [-8.49, -7.19, 41.17], [-8.95, 1.73, 41.17], [-7.39, -5.02, 40.15], [-8.72, -2.73, 40.14], [-2.34, -9.75, 39.13], [-9.8, -4.88, 39.13], [-7.73, 2.44, 38.97], [-7.6, -6.67, 38.08], [-9.84, 1.22, 38.08], [-10.37, -6.74, 36.67], [-7.06, 1.29, 36.67], [-1.08, 0.17, 36.66], [-9.07, -4.44, 36.69], [-9.88, 1.19, 35.24], [-7.52, -6.65, 35.17], [-7.7, 2.46, 34.33], [-9.85, -4.92, 34.37], [-2.28, -9.81, 34.23]], "largest_force_eV_per_A": 0.067}, "notes_on_the_results": {"warnings": ["Ba₂NF's bare levels, and so the dipole, are those of its partly filled plane, and may be far from a real surface's. So may the line-up, where the crystals hardly bond.", "The joined cell has rearranged, moving an atom of F in Ba₂NF by 2.5 Å, and another search could end elsewhere."]}, "run_times": ["structure search with the learned potential PET-MAD and D3 (224 atoms): 474 s on 16 vCPUs (Intel Xeon).", "r²SCAN+rVV10 potentials and edges of a bulk crystal in our DFT code (4 atoms): 5 s on 16 vCPUs (AMD EPYC).", "HSE06 band edges of a bulk crystal in our DFT code (4 atoms): 5 s on 16 vCPUs (AMD EPYC).", "r²SCAN+rVV10 relaxation of a slab in our DFT code, 7 runs (96 to 224 atoms): 72 to 2,279 s each on 16 vCPUs (AMD EPYC, Intel Xeon).", "r²SCAN+rVV10 single point of a slab in our DFT code, 3 runs (224 atoms): 453 to 605 s each on 60 vCPUs (AMD EPYC, Intel Xeon).", "r²SCAN+rVV10 single point of a slab in our DFT code, 4 runs (96 to 128 atoms): 148 to 379 s each on 16 vCPUs (Intel Xeon)."]}